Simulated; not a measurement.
{"formula": "Ba2ScSbO6", "space_group": "Fm-3m", "property": "phonon spectrum", "method": {"name": "harmonic phonons by finite displacements in r²SCAN", "program": "The DFT code for the forces and phonopy 4.13 for the interpolation, with our own scripts for the force constants and sums", "known_error": "In our tests of r²SCAN on insulators without moments, the highest optical frequency at Γ, without any longitudinal shift, was typically 1.3% from the measured one (91 crystals) and the entropy at 298 K 1.2% (62), with nine in ten within about 6 and 4%, but one soft polar mode was 30% too low."}, "notes": ["The force constants are from frozen waves at 8 distinct wavevectors, on a superlattice that is at least 23 Å across.", "The LO–TO splitting is from Born charges and ε∞ found by perturbation theory with r²SCAN.", "The sums over the modes are given whether or not the crystal survives to each temperature, and leave out anharmonicity and thermal expansion.", "An instability between the calculated wavevectors could be missed, as could a weak one to a uniform strain.", "The Debye temperature is that of a Debye spectrum with the same mean frequency, and can lie far from the usual one, which rests on the sound waves.", "The dispersion's lines are in the reciprocal axes of the conventional cell, and run from Γ up to the wave that doubles the primitive cell. At ζ = 0 the longitudinal modes have their shift for that direction.", "The values leave out spin–orbit coupling.", "The remaining notes are on the crystal's structure and ground state.", "The gap in r²SCAN is typically 20 to 30% too narrow, by our tests."], "values": {"has_imaginary_modes": false, "highest_frequency_cm-1": 748, "optical_frequencies_at_gamma_cm-1": [120, 120, 120, 128, 128, 128, 141, 141, 141, 267, 267, 267, 274, 274, 274, 343, 343, 343, 387, 387, 387, 513, 513, 584, 584, 584, 748], "frequencies_at_zone_boundary_cm-1": {"X": [96, 98, 98, 104, 104, 147, 147, 147, 156, 184, 243, 248, 248, 261, 261, 291, 291, 299, 340, 340, 385, 385, 434, 478, 517, 575, 580, 580, 685, 727], "L": [96, 96, 98, 98, 107, 112, 168, 168, 188, 192, 192, 208, 237, 283, 286, 286, 302, 302, 343, 343, 363, 363, 439, 443, 514, 514, 582, 582, 724, 739]}, "dispersion_cm-1": {"(ζ, 0, 0)": {"ζ = 0": [0, 0, 0, 120, 120, 120, 128, 128, 128, 141, 141, 162, 267, 267, 267, 274, 274, 337, 343, 343, 387, 387, 387, 444, 513, 513, 584, 584, 705, 748], "ζ = 1/2": [71, 71, 109, 110, 112, 112, 143, 145, 145, 186, 186, 193, 274, 274, 278, 280, 280, 284, 344, 344, 385, 385, 412, 458, 515, 536, 582, 582, 698, 742], "ζ = 1": [96, 98, 98, 104, 104, 147, 147, 147, 156, 184, 243, 248, 248, 261, 261, 291, 291, 299, 340, 340, 385, 385, 434, 478, 517, 575, 580, 580, 685, 727]}, "(ζ, ζ, 0)": {"ζ = 0": [0, 0, 0, 120, 120, 120, 128, 128, 128, 141, 141, 162, 267, 267, 267, 274, 274, 337, 343, 343, 387, 387, 387, 444, 513, 513, 584, 584, 705, 748], "ζ = 1/2": [84, 88, 100, 110, 111, 120, 156, 168, 188, 191, 193, 195, 251, 276, 277, 289, 290, 321, 334, 344, 366, 370, 437, 453, 514, 532, 580, 582, 714, 736], "ζ = 1": [96, 98, 98, 104, 104, 147, 147, 147, 156, 184, 243, 248, 248, 261, 261, 291, 291, 299, 340, 340, 385, 385, 434, 478, 517, 575, 580, 580, 685, 727]}, "(ζ, ζ, ζ)": {"ζ = 0": [0, 0, 0, 120, 120, 120, 128, 128, 128, 141, 141, 162, 267, 267, 267, 274, 274, 337, 343, 343, 387, 387, 387, 444, 513, 513, 584, 584, 705, 748], "ζ = 1/4": [62, 62, 102, 111, 115, 115, 153, 153, 155, 164, 164, 164, 256, 277, 277, 292, 292, 317, 334, 334, 381, 381, 410, 448, 513, 513, 583, 583, 712, 745], "ζ = 1/2": [96, 96, 98, 98, 107, 112, 168, 168, 188, 192, 192, 208, 237, 283, 286, 286, 302, 302, 343, 343, 363, 363, 439, 443, 514, 514, 582, 582, 724, 739]}}, "density_of_states": {"bin_width_cm-1": 40, "percent_of_modes": [0, 2, 17, 5, 12, 4, 10, 10, 8, 6, 2, 5, 4, 2, 7, 0, 0, 3, 4]}, "mean_frequency_cm-1": 312, "mean_frequency_by_element_cm-1": {"Ba": 112, "Sc": 281, "Sb": 247, "O": 394}, "debye_temperature_of_the_mean_frequency_K": 598, "widest_gap_cm-1": 101, "branch_groups": [{"branches": 24, "range_cm-1": [0, 478], "kinetic_energy_percent": {"O": 51, "Ba": 25, "Sc": 12, "Sb": 12}}, {"branches": 4, "range_cm-1": [513, 584], "kinetic_energy_percent": {"O": 97}}, {"branches": 2, "range_cm-1": [685, 748], "kinetic_energy_percent": {"O": 96}}], "zero_point_energy_meV_per_atom": 58.0, "vibrational_free_energy_meV_per_atom": {"50 K": 58, "100 K": 56, "200 K": 45, "298 K": 26, "600 K": -69, "1000 K": -252}, "vibrational_entropy_J_per_K_mol_atoms": {"50 K": 1.4, "100 K": 5.7, "200 K": 14.7, "298 K": 22.1, "600 K": 37.6, "1000 K": 49.9}, "isochoric_heat_capacity_J_per_K_mol_atoms": {"50 K": 3.5, "100 K": 9.3, "200 K": 16.7, "298 K": 20.2, "600 K": 23.5, "1000 K": 24.4}, "isochoric_specific_heat_at_298_K_J_per_g_K": 0.375, "mean_on_site_force_constant_N_per_m": {"Ba": 117, "Sc": 230, "Sb": 565, "O": 175}, "rms_displacement_along_one_axis_at_298_K_Å": {"Ba": 0.072, "Sc": 0.06, "Sb": 0.048, "O": 0.081}, "rms_displacement_along_one_axis_at_0_K_Å": {"Ba": 0.034, "Sc": 0.039, "Sb": 0.027, "O": 0.058}}, "structure": {"cell": {"a": 8.221}, "sites": [["Ba", "8c", 0.25, 0.25, 0.25], ["Sc", "4a", 0, 0, 0], ["Sb", "4b", 0.5, 0.5, 0.5], ["O", "24e", 0.257, 0, 0]], "relaxed_in": "r²SCAN", "starting_structure": "a guess, made by putting other elements into a known structure and scaling its cell"}, "ground_state": {"method": "r²SCAN", "program": "dft", "energy_above_hull_meV_per_atom": 0, "magnetic_order": "none"}, "notes_on_the_results": {"notes": ["The optical frequencies at Γ are without the shift of the longitudinal modes, which takes none above the highest.", "The zone's boundary is listed only where a wave doubles the cell. The softest mode there has 100% of its kinetic energy on Ba, and moves the atoms mostly along the wavevector. Ba moves furthest.", "The remaining notes are on the crystal's structure and ground state.", "The crystal's relaxation began in space group P2_1/c with 20 atoms in the primitive cell, and ended within 0.03 Å of the higher symmetry of space group Fm-3m."]}, "run_times": {"this_property": ["r²SCAN single point, 13 runs: from 6 s (10 atoms, 4×4×4 k-mesh) to 22 s (20 atoms, 32 k-points) on 4 vCPUs (AMD EPYC), summing to 3.6 min.", "r²SCAN single point, 25 runs (40 atoms, 16 k-points): 9 to 25 s each on 16 vCPUs, summing to 6.0 min.", "r²SCAN DFPT permittivity and Born charges with their ground state (10 atoms, 4×4×4 k-mesh, further k-points of its own for the field's response): 15 s on 4 vCPUs (AMD EPYC).", "phonopy, phonon spectrum and thermal properties from given force constants (10 atoms): 2 s on 4 vCPUs (Intel Xeon).", "phonopy, phonon density of states from given force constants (10 atoms): 3 s on 4 vCPUs (Intel Xeon).", "phonopy, phonon dispersion from given force constants (10 atoms): 2 s on 4 vCPUs (Intel Xeon).", "Together these used 1.9 vCPU-hours."]}}